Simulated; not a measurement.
{"formula": "Ra4CaSe5", "space_group": "R-3m", "property": "Bader charges", "method": {"name": "r²SCAN+rVV10, with Bader's analysis of the density", "program": "our DFT code", "known_error": "In our tests on over 100 crystals, our DFT code's and VASP's mean charges of an element differed by 0.01 e in the median, and by about 0.3 e at most, in perchlorates, where our DFT code's match a calculation with all the electrons."}, "notes": ["A Bader charge is not an oxidation state: in a salt it's usually smaller, and in an alloy it also counts how the atoms share the space.", "Our own script averages the atoms' charges, and gives any maximum of the density on a bond between two like atoms of a non-metal or metalloid to those atoms.", "The values leave out spin–orbit coupling.", "The remaining notes are on the crystal's structure and ground state.", "Nearly all the compounds of Ra from which the hull is built are copies of like elements' compounds, so a missing competing phase is likelier than usual.", "The gap in r²SCAN+rVV10 is typically 20 to 30% too narrow, by our tests.", "With spin–orbit coupling a gap in r²SCAN+rVV10 is usually too narrow, so it needn't be nearer the real one than the gap without."], "structure": {"cell": {"a": 4.678, "c": 57.703}, "sites": [["Ra", "6c", 0, 0, 0.2017], ["Ra", "6c", 0, 0, 0.395], ["Ca", "3a", 0, 0, 0], ["Se", "3b", 0, 0, 0.5], ["Se", "6c", 0, 0, 0.0967], ["Se", "6c", 0, 0, 0.3066]], "relaxed_in": "r²SCAN+rVV10", "starting_structure": "a guess, made by putting other elements into another crystal's structure, with its cell estimated from like compounds, by learned potentials and a fit to DFT's volumes"}, "values": {"mean_charges_e": {"Ra": 1.46, "Ca": 1.53, "Se": -1.48}, "mean_basin_volumes_Å3": {"Ra": 32.7, "Ca": 15.5, "Se": 43.7}}, "ground_state": {"method": "r²SCAN+rVV10", "program": "our DFT code", "energy_above_hull_meV_per_atom": 42, "magnetic_order": "none"}, "run_times": {"this_property": ["Our DFT code, r²SCAN+rVV10 single point with Bader charges (10 atoms, 128 k-points): 98 s on 4 vCPUs (Intel Xeon)."]}}